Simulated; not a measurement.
{"formula": "Ba5Bi2O10", "space_group": "Cc", "property": "Raman spectrum", "method": {"name": "harmonic modes at Γ, from force constants, Born charges and Raman tensors by perturbation theory in r²SCAN, with Placzek's formula for a powder's areas at 532 nm and 300 K, off resonance", "program": "The DFT code, with our own scripts for the modes, their symmetries and their areas", "known_error": "In our tests on 40 insulators, half of 110 measured Raman lines were met within 1.4%, and nine in ten within 7%; the line of largest area was the one that is measured strongest in 8 of 10 crystals (whose spectra we took from memory), and no efficiency was set against a measured one."}, "notes": ["Strongest means of largest area. Widths aren't calculated, and a narrow line may stand taller.", "Only a few kinds of bond are examined in naming a mode's motion, so it may also stretch others.", "Polar modes are given at their transverse frequencies, with only the Raman area that is scattered within about 15 cm⁻¹ of those. Their longitudinal and oblique waves scatter at other frequencies, and are left out of the lines, the total and the shares.", "The vibrations are calculated without spin–orbit coupling, which can shift them with such heavy atoms.", "Stability away from Γ wasn't calculated.", "The remaining notes are on the crystal's structure and ground state.", "The gap in r²SCAN is typically 20 to 30% too narrow, by our tests."], "caution": "Some of these results are doubtful; see the notes after them.", "values": {"lines_allowed_by_symmetry": 99, "strongest_line_cm-1": 624, "strongest_line_percent_of_area": 31, "strongest_line_efficiency_1e-9_per_cm_per_sr": 960, "total_efficiency_1e-9_per_cm_per_sr": 3200, "lines": [{"frequency_cm-1": 28, "symmetry": "A′", "area_percent_of_strongest": null, "kinetic_energy_and_motion": "Ba 47%, Bi 32%, O 20%"}, {"frequency_cm-1": 28, "symmetry": "A″", "area_percent_of_strongest": null, "kinetic_energy_and_motion": "Ba 55%, Bi 26%, O 19%"}, {"frequency_cm-1": 37, "symmetry": "A″", "area_percent_of_strongest": null, "kinetic_energy_and_motion": "Ba 59%, Bi 29%"}, {"frequency_cm-1": 39, "symmetry": "A′", "area_percent_of_strongest": null, "kinetic_energy_and_motion": "Ba 55%, Bi 33%"}, {"frequency_cm-1": 42, "symmetry": "A″", "area_percent_of_strongest": null, "kinetic_energy_and_motion": "Ba 77%"}, {"frequency_cm-1": 48, "symmetry": "A′", "area_percent_of_strongest": null, "kinetic_energy_and_motion": "Ba 62%, Bi 21%, O 17%"}, {"frequency_cm-1": 57, "symmetry": "A″", "area_percent_of_strongest": 2, "kinetic_energy_and_motion": "Ba 52%, O 36%"}, {"frequency_cm-1": 59, "symmetry": "A′", "area_percent_of_strongest": 3, "kinetic_energy_and_motion": "Ba 76%, O 16%"}, {"frequency_cm-1": 63, "symmetry": "A′", "area_percent_of_strongest": 1, "kinetic_energy_and_motion": "Ba 51%, O 28%, Bi 21%"}, {"frequency_cm-1": 66, "symmetry": "A″", "area_percent_of_strongest": 1, "kinetic_energy_and_motion": "Ba 67%, Bi 22%"}, {"frequency_cm-1": 70, "symmetry": "A′", "area_percent_of_strongest": 2, "kinetic_energy_and_motion": "Ba 84%"}, {"frequency_cm-1": 74, "symmetry": "A″", "area_percent_of_strongest": "<1", "kinetic_energy_and_motion": "Ba 80%"}, {"frequency_cm-1": 76, "symmetry": "A″", "area_percent_of_strongest": "<1", "kinetic_energy_and_motion": "Ba 59%, Bi 26%"}, {"frequency_cm-1": 77, "symmetry": "A″", "area_percent_of_strongest": "<1", "kinetic_energy_and_motion": "Ba 86%"}, {"frequency_cm-1": 78, "symmetry": "A′", "area_percent_of_strongest": "<1", "kinetic_energy_and_motion": "Ba 80%"}, {"frequency_cm-1": 85, "symmetry": "A′", "area_percent_of_strongest": "<1", "kinetic_energy_and_motion": "Ba 77%"}, {"frequency_cm-1": 88, "symmetry": "A″", "area_percent_of_strongest": 1, "kinetic_energy_and_motion": "Ba 78%, Bi 15%"}, {"frequency_cm-1": 90, "symmetry": "A″", "area_percent_of_strongest": "<1", "kinetic_energy_and_motion": "Ba 44%, Bi 43%"}, {"frequency_cm-1": 94, "symmetry": "A′", "area_percent_of_strongest": "<1", "kinetic_energy_and_motion": "Ba 70%, Bi 20%"}, {"frequency_cm-1": 96, "symmetry": "A″", "area_percent_of_strongest": "<1", "kinetic_energy_and_motion": "Ba 67%, Bi 23%"}, {"frequency_cm-1": 97, "symmetry": "A′", "area_percent_of_strongest": 1, "kinetic_energy_and_motion": "Ba 71%, Bi 16%"}, {"frequency_cm-1": 101, "symmetry": "A′", "area_percent_of_strongest": 2, "kinetic_energy_and_motion": "Ba 89%"}, {"frequency_cm-1": 101, "symmetry": "A″", "area_percent_of_strongest": 1, "kinetic_energy_and_motion": "Ba 83%"}, {"frequency_cm-1": 104, "symmetry": "A′", "area_percent_of_strongest": 4, "kinetic_energy_and_motion": "Ba 80%"}, {"frequency_cm-1": 106, "symmetry": "A″", "area_percent_of_strongest": 1, "kinetic_energy_and_motion": "Ba 77%"}, {"frequency_cm-1": 108, "symmetry": "A′", "area_percent_of_strongest": 5, "kinetic_energy_and_motion": "Ba 75%"}, {"frequency_cm-1": 110, "symmetry": "A″", "area_percent_of_strongest": "<1", "kinetic_energy_and_motion": "Ba 72%, Bi 17%"}, {"frequency_cm-1": 111, "symmetry": "A″", "area_percent_of_strongest": 2, "kinetic_energy_and_motion": "Ba 59%, O 21%, Bi 21%"}, {"frequency_cm-1": 111, "symmetry": "A′", "area_percent_of_strongest": 1, "kinetic_energy_and_motion": "Ba 70%, O 19%"}, {"frequency_cm-1": 117, "symmetry": "A′", "area_percent_of_strongest": 2, "kinetic_energy_and_motion": "Ba 66%, Bi 19%, O 15%"}, {"frequency_cm-1": 120, "symmetry": "A″", "area_percent_of_strongest": 1, "kinetic_energy_and_motion": "Ba 71%, Bi 17%"}, {"frequency_cm-1": 123, "symmetry": "A′", "area_percent_of_strongest": 2, "kinetic_energy_and_motion": "Ba 70%, Bi 16%"}, {"frequency_cm-1": 124, "symmetry": "A″", "area_percent_of_strongest": "<1", "kinetic_energy_and_motion": "Ba 82%"}, {"frequency_cm-1": 125, "symmetry": "A″", "area_percent_of_strongest": "<1", "kinetic_energy_and_motion": "Ba 70%, Bi 20%"}, {"frequency_cm-1": 128, "symmetry": "A″", "area_percent_of_strongest": 1, "kinetic_energy_and_motion": "Ba 83%"}, {"frequency_cm-1": 129, "symmetry": "A′", "area_percent_of_strongest": 10, "kinetic_energy_and_motion": "Ba 75%"}, {"frequency_cm-1": 132, "symmetry": "A″", "area_percent_of_strongest": "<1", "kinetic_energy_and_motion": "O 44%, Ba 39%, Bi 17%"}, {"frequency_cm-1": 135, "symmetry": "A′", "area_percent_of_strongest": 7, "kinetic_energy_and_motion": "Ba 46%, O 40%"}, {"frequency_cm-1": 146, "symmetry": "A′", "area_percent_of_strongest": "<1", "kinetic_energy_and_motion": "Ba 69%, O 21%"}, {"frequency_cm-1": 153, "symmetry": "A′", "area_percent_of_strongest": 1, "kinetic_energy_and_motion": "O 88%; bends Bi₂O₉ groups"}, {"frequency_cm-1": 154, "symmetry": "A″", "area_percent_of_strongest": "<1", "kinetic_energy_and_motion": "O 86%; bends Bi₂O₉ groups"}, {"frequency_cm-1": 160, "symmetry": "A″", "area_percent_of_strongest": 2, "kinetic_energy_and_motion": "O 75%, Bi 17%; bends Bi₂O₉ groups"}, {"frequency_cm-1": 162, "symmetry": "A′", "area_percent_of_strongest": 3, "kinetic_energy_and_motion": "O 70%, Ba 17%; bends Bi₂O₉ groups"}, {"frequency_cm-1": 170, "symmetry": "A′", "area_percent_of_strongest": 3, "kinetic_energy_and_motion": "O 62%, Bi 26%; bends Bi₂O₉ groups"}, {"frequency_cm-1": 172, "symmetry": "A″", "area_percent_of_strongest": 1, "kinetic_energy_and_motion": "O 66%, Bi 21%; bends Bi₂O₉ groups"}, {"frequency_cm-1": 176, "symmetry": "A″", "area_percent_of_strongest": 2, "kinetic_energy_and_motion": "O 77%; bends Bi₂O₉ groups"}, {"frequency_cm-1": 177, "symmetry": "A′", "area_percent_of_strongest": 3, "kinetic_energy_and_motion": "O 73%, Bi 17%; bends Bi₂O₉ groups"}, {"frequency_cm-1": 181, "symmetry": "A′", "area_percent_of_strongest": 3, "kinetic_energy_and_motion": "O 83%; bends Bi₂O₉ groups"}, {"frequency_cm-1": 183, "symmetry": "A″", "area_percent_of_strongest": 1, "kinetic_energy_and_motion": "O 89%; bends Bi₂O₉ groups"}, {"frequency_cm-1": 200, "symmetry": "A″", "area_percent_of_strongest": "<1", "kinetic_energy_and_motion": "O 90%; bends Bi₂O₉ groups"}, {"frequency_cm-1": 206, "symmetry": "A′", "area_percent_of_strongest": 7, "kinetic_energy_and_motion": "Bi 54%, O 43%; bends Bi₂O₉ groups"}, {"frequency_cm-1": 209, "symmetry": "A′", "area_percent_of_strongest": 5, "kinetic_energy_and_motion": "O 83%; bends Bi₂O₉ groups"}, {"frequency_cm-1": 213, "symmetry": "A′", "area_percent_of_strongest": 3, "kinetic_energy_and_motion": "O 93%; bends Bi₂O₉ groups"}, {"frequency_cm-1": 218, "symmetry": "A″", "area_percent_of_strongest": "<1", "kinetic_energy_and_motion": "Bi 49%, O 40%; bends Bi₂O₉ groups"}, {"frequency_cm-1": 222, "symmetry": "A″", "area_percent_of_strongest": 2, "kinetic_energy_and_motion": "O 96%"}, {"frequency_cm-1": 231, "symmetry": "A″", "area_percent_of_strongest": 1, "kinetic_energy_and_motion": "O 83%; bends Bi₂O₉ groups"}, {"frequency_cm-1": 233, "symmetry": "A′", "area_percent_of_strongest": 8, "kinetic_energy_and_motion": "O 91%"}, {"frequency_cm-1": 250, "symmetry": "A′", "area_percent_of_strongest": 1, "kinetic_energy_and_motion": "O 87%; bends Bi₂O₉ groups"}, {"frequency_cm-1": 254, "symmetry": "A″", "area_percent_of_strongest": 2, "kinetic_energy_and_motion": "O 95%; bends Bi₂O₉ groups"}, {"frequency_cm-1": 261, "symmetry": "A′", "area_percent_of_strongest": "<1", "kinetic_energy_and_motion": "O 94%; bends Bi₂O₉ groups"}, {"frequency_cm-1": 267, "symmetry": "A″", "area_percent_of_strongest": 2, "kinetic_energy_and_motion": "O 94%; bends Bi₂O₉ groups"}, {"frequency_cm-1": 272, "symmetry": "A′", "area_percent_of_strongest": 2, "kinetic_energy_and_motion": "O 96%; bends Bi₂O₉ groups"}, {"frequency_cm-1": 284, "symmetry": "A′", "area_percent_of_strongest": 2, "kinetic_energy_and_motion": "O 93%; bends Bi₂O₉ groups"}, {"frequency_cm-1": 289, "symmetry": "A″", "area_percent_of_strongest": 3, "kinetic_energy_and_motion": "O 95%; bends Bi₂O₉ groups"}, {"frequency_cm-1": 296, "symmetry": "A″", "area_percent_of_strongest": "<1", "kinetic_energy_and_motion": "O 98%; bends Bi₂O₉ groups"}, {"frequency_cm-1": 304, "symmetry": "A′", "area_percent_of_strongest": 2, "kinetic_energy_and_motion": "O 96%; bends Bi₂O₉ groups"}, {"frequency_cm-1": 312, "symmetry": "A″", "area_percent_of_strongest": "<1", "kinetic_energy_and_motion": "O 89%; bends Bi₂O₉ groups"}, {"frequency_cm-1": 312, "symmetry": "A′", "area_percent_of_strongest": "<1", "kinetic_energy_and_motion": "O 89%; bends Bi₂O₉ groups"}, {"frequency_cm-1": 321, "symmetry": "A′", "area_percent_of_strongest": "<1", "kinetic_energy_and_motion": "O 90%; bends Bi₂O₉ groups"}, {"frequency_cm-1": 323, "symmetry": "A″", "area_percent_of_strongest": "<1", "kinetic_energy_and_motion": "O 91%; bends Bi₂O₉ groups"}, {"frequency_cm-1": 326, "symmetry": "A″", "area_percent_of_strongest": 1, "kinetic_energy_and_motion": "O 95%; bends Bi₂O₉ groups"}, {"frequency_cm-1": 338, "symmetry": "A′", "area_percent_of_strongest": 4, "kinetic_energy_and_motion": "O 98%; bends Bi₂O₉ groups"}, {"frequency_cm-1": 343, "symmetry": "A″", "area_percent_of_strongest": "<1", "kinetic_energy_and_motion": "O 97%; bends Bi₂O₉ groups"}, {"frequency_cm-1": 352, "symmetry": "A′", "area_percent_of_strongest": "<1", "kinetic_energy_and_motion": "O 98%"}, {"frequency_cm-1": 358, "symmetry": "A″", "area_percent_of_strongest": "<1", "kinetic_energy_and_motion": "O 98%; stretches Bi–O antisymmetrically"}, {"frequency_cm-1": 363, "symmetry": "A′", "area_percent_of_strongest": 1, "kinetic_energy_and_motion": "O 97%"}, {"frequency_cm-1": 369, "symmetry": "A″", "area_percent_of_strongest": "<1", "kinetic_energy_and_motion": "O 99%; stretches Bi–O antisymmetrically"}, {"frequency_cm-1": 369, "symmetry": "A′", "area_percent_of_strongest": "<1", "kinetic_energy_and_motion": "O 99%; stretches Bi–O antisymmetrically"}, {"frequency_cm-1": 416, "symmetry": "A″", "area_percent_of_strongest": "<1", "kinetic_energy_and_motion": "O 96%; stretches Bi–O"}, {"frequency_cm-1": 417, "symmetry": "A′", "area_percent_of_strongest": "<1", "kinetic_energy_and_motion": "O 97%; stretches Bi–O"}, {"frequency_cm-1": 420, "symmetry": "A″", "area_percent_of_strongest": "<1", "kinetic_energy_and_motion": "O 95%"}, {"frequency_cm-1": 423, "symmetry": "A″", "area_percent_of_strongest": "<1", "kinetic_energy_and_motion": "O 96%; stretches Bi–O"}, {"frequency_cm-1": 423, "symmetry": "A′", "area_percent_of_strongest": "<1", "kinetic_energy_and_motion": "O 97%; stretches Bi–O"}, {"frequency_cm-1": 462, "symmetry": "A′", "area_percent_of_strongest": 1, "kinetic_energy_and_motion": "O 93%; stretches Bi–O"}, {"frequency_cm-1": 494, "symmetry": "A″", "area_percent_of_strongest": "<1", "kinetic_energy_and_motion": "O 92%; stretches Bi–O"}, {"frequency_cm-1": 514, "symmetry": "A′", "area_percent_of_strongest": 39, "kinetic_energy_and_motion": "O 98%; stretches Bi–O symmetrically"}, {"frequency_cm-1": 516, "symmetry": "A″", "area_percent_of_strongest": "<1", "kinetic_energy_and_motion": "O 98%; stretches Bi–O symmetrically"}, {"frequency_cm-1": 530, "symmetry": "A′", "area_percent_of_strongest": 2, "kinetic_energy_and_motion": "O 95%; stretches Bi–O antisymmetrically"}, {"frequency_cm-1": 531, "symmetry": "A″", "area_percent_of_strongest": 2, "kinetic_energy_and_motion": "O 94%; stretches Bi–O antisymmetrically"}, {"frequency_cm-1": 531, "symmetry": "A″", "area_percent_of_strongest": 2, "kinetic_energy_and_motion": "O 95%; stretches Bi–O antisymmetrically"}, {"frequency_cm-1": 532, "symmetry": "A′", "area_percent_of_strongest": 3, "kinetic_energy_and_motion": "O 94%; stretches Bi–O antisymmetrically"}, {"frequency_cm-1": 544, "symmetry": "A′", "area_percent_of_strongest": 4, "kinetic_energy_and_motion": "O 95%; stretches Bi–O antisymmetrically"}, {"frequency_cm-1": 547, "symmetry": "A″", "area_percent_of_strongest": 3, "kinetic_energy_and_motion": "O 95%; stretches Bi–O antisymmetrically"}, {"frequency_cm-1": 553, "symmetry": "A′", "area_percent_of_strongest": 4, "kinetic_energy_and_motion": "O 95%; stretches Bi–O antisymmetrically"}, {"frequency_cm-1": 554, "symmetry": "A″", "area_percent_of_strongest": 3, "kinetic_energy_and_motion": "O 95%; stretches Bi–O antisymmetrically"}, {"frequency_cm-1": 604, "symmetry": "A′", "area_percent_of_strongest": 8, "kinetic_energy_and_motion": "O 99%; stretches Bi–O symmetrically"}, {"frequency_cm-1": 620, "symmetry": "A″", "area_percent_of_strongest": 20, "kinetic_energy_and_motion": "O 96%; stretches Bi–O symmetrically"}, {"frequency_cm-1": 624, "symmetry": "A′", "area_percent_of_strongest": 100, "kinetic_energy_and_motion": "O 96%; stretches Bi–O symmetrically"}, {"frequency_cm-1": 629, "symmetry": "A″", "area_percent_of_strongest": 3, "kinetic_energy_and_motion": "O 96%; stretches Bi–O symmetrically"}], "optical_modes_by_where_symmetry_allows_them": {"Raman and infrared": "49A′ + 50A″"}, "mean_electronic_permittivity": 4.1}, "structure": {"cell": {"a": 6.254, "b": 10.869, "c": 18.474, "beta": 88.55}, "sites": [["Ba", "4a", 0, 0.0088, 0], ["Ba", "4a", 0.0223, 0.0145, 0.7442], ["Ba", "4a", 0.0226, 0.3175, 0.8951], ["Ba", "4a", 0.0475, 0.3409, 0.3507], ["Ba", "4a", 0.505, 0.1685, 0.6235], ["Bi", "4a", 0.0241, 0.3473, 0.7042], ["Bi", "4a", 0.4951, 0.1716, 0.0416], ["O", "4a", 0.0899, 0.4811, 0.2439], ["O", "4a", 0.182, 0.2136, 0.4779], ["O", "4a", 0.2532, 0.3829, 0.6112], ["O", "4a", 0.2119, 0.2353, 0.0032], ["O", "4a", 0.2562, 0.2541, 0.7586], ["O", "4a", 0.2699, 0.1843, 0.2745], ["O", "4a", 0.3157, 0.067, 0.1256], ["O", "4a", 0.4463, 0.4184, 0.3729], ["O", "4a", 0.5182, 0.0174, 0.9781], ["O", "4a", 0.4655, 0.3077, 0.132]], "relaxed_in": "r²SCAN", "starting_structure": "a guess, made by putting other elements into another crystal's structure, and relaxing or resizing it with learned potentials"}, "ground_state": {"method": "r²SCAN", "program": "dft", "energy_above_hull_meV_per_atom": 5, "magnetic_order": "none"}, "notes_on_the_results": {"notes": ["Its lines under 50 cm⁻¹ aren't counted among the strongest, in the shares or in the efficiencies. They lie close to the laser's own line, and their areas go nearly as the inverse square of an unsure frequency. As calculated, and in percent of the strongest line above 50 cm⁻¹, those areas are 2 at 28, 1 at 28, under 1 at 37, 1 at 39, 1 at 42 and 3 at 48 cm⁻¹.", "In the vibration at 624 cm⁻¹, with the largest move of an atom taken as 0.1 Å, the first-order changes of length include 0.00 to +0.10 Å for Bi–O (2.05 to 2.24 Å long, and changing most at 2.05) and −0.09 to 0.00 Å for Ba–O (2.50 to 3.00 Å long, and changing most at 2.51).", "For the three strongest lines above 50 cm⁻¹, the sites with at least 15% of the kinetic energy are: O4 (29%), O9 (18%) and O1 (16%) in the A′ line at 624 cm⁻¹; O3 (34%), O10 (32%) and O7 (30%) in the A′ line at 514 cm⁻¹; O1 (33%), O6 (21%) and O5 (17%) in the A″ line at 620 cm⁻¹. An element's sites are numbered in the structure's order.", "With a least direct gap of only 1.92 eV in r²SCAN, the Raman strengths are rough, and in our test a gap of 1.2 eV gave ZnO the wrong strongest line. They grow fast as a gap narrows, so any error in the gap shows in them, and a laser of 2.33 eV that is near the real gap, or above it, gives other strengths, by resonance.", "The remaining notes are on the crystal's structure and ground state.", "The crystal's relaxation moved far from the starting structure."]}, "run_times": {"this_property": ["r²SCAN DFPT Γ-point phonons, permittivity and Born charges with their ground state (34 atoms, 30 k-points, further k-points of its own for the field's response): 3.1 min on 16 vCPUs (AMD EPYC).", "r²SCAN DFPT Raman tensors and χ⁽²⁾ with their ground state (34 atoms, 32 k-points, further k-points of its own for the field's response): 11 min on 16 vCPUs (Intel Xeon).", "Together these used 3.9 vCPU-hours."]}}